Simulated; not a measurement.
{"material": "R-3c Cr₂O₃(01-12) on P-4m2 Si₃Ge(112) [diamond structure (110)]", "family": "junctions of semiconductors and insulators", "design": {"substrate": "Si3Ge", "film": "Cr2O3", "fit": 1}, "method": "One abrupt interface between two stoichiometric slabs in vacuum, at 0 K, with the film strained to the substrate. Indices are on the axes of each space group's standard setting. Each crystal was relaxed beforehand in r²SCAN+rVV10 in VASP. The learned potential PET-MAD ranked its faces and endings, and with D3 chose the arrangement, and but for magnetic metals and some other magnets set the film's thinning and inner displacements and each slab's far face, which DFT holds as they are. r²SCAN+rVV10 in our DFT code (PAW, 480 eV, dipole correction) relaxed up to 6 Å on each side of the interface, and the same atoms of each slab alone, for up to three pairs of endings. The values are those of the pair with the highest work of separation less the cost of its two cuts, which is the potential's less what the bare slabs gain in DFT. Band edges are those of the unstrained bulk crystals in HSE06, plus any spin–orbit shift from r²SCAN in VASP, lined up by the atoms' potentials in each slab's middle, and followed to the interface along any field there.", "check_against_measurements": {"summary": "The valence offsets were compared with published measurements on 103 pairs, whatever face was measured, and the conduction offsets on 40, many of them derived from measured gaps. They were 0.91 and 0.93 eV off (root mean square). Half of the valence offsets were within 0.38 eV, but 19 missed by over 1 eV, and the worst by 3.9 eV. Sorted afterwards, those with a face that is said to be made neutral by a partly filled plane, or with a warning of a field, did no better than predicting no change, and those with a gap of over 6 eV were about 1.2 eV off. The work and the dipole are unchecked. About a fifth of the library was added after this comparison: most of its magnets, ordered alloys and semimetals, every crystal of over 24 atoms, and those with Pr, Nd or a noble gas.", "properties": {"valence offset": {"bar": "missed, with a mean error in a change of 0.92 eV, against a bar of 0.35 and 1.76 for predicting no change", "least_change_taken_as_resolved": "0.95 eV"}, "conduction offset": {"bar": "missed, with a mean error in a change of 0.70 eV, against a bar of 0.35 and 1.42 for predicting no change", "least_change_taken_as_resolved": "0.95 eV"}}}, "known_limit": "Our DFT code often warns that a k-mesh, which is shifted off Γ, lacks the crystal's symmetry. For 107 bulk crystals with that warning, the HSE06 gaps were within 0.1 eV of VASP's. Its effect on the slabs is untested.", "warnings": ["HSE06 can miss a magnet's gap by over 1 eV. It makes those of iron(III)'s and chromium(III)'s oxides too wide, and those of manganese(II)'s compounds too narrow.", "Si₃Ge is a small ordered cell, which stands for a crystal whose mixed atoms are usually disordered. Its gap and band edges may differ from a random one's by a few tenths of an eV.", "Nothing tests how far the two crystals would react in time, or whether this interface could be grown. Other faces, endings or oxygen contents can give very different values."], "caution": "Some of these results are doubtful; see the notes after them.", "substrate": {"formula": "Si3Ge", "space_group": "P-4m2", "lattice_lengths_A": [3.868, 3.868, 5.496], "face": "(112)", "cells_in_the_ending": 1, "outer_planes_before_relaxing": "Si₃Ge, Si₃Ge at 2.0 Å", "on_the_relaxed_bare_face": "each element's outermost atom lies at a depth of 0.0 Å for Ge and 0.3 Å for Si", "hse06_gap_eV": 0.82, "r2scan_rvv10_gap_without_spin_orbit_coupling_eV": 0.47, "spin_orbit_coupling_included": true, "bare_ionisation_energy_eV": 5.23, "bare_electron_affinity_eV": 4.4}, "film": {"formula": "Cr2O3", "space_group": "R-3c", "lattice_lengths_A": [4.943, 4.943, 13.626], "face": "(01-12)", "cells_in_the_ending": 1, "outer_planes_before_relaxing": "O₂, Cr₂ at 0.4 Å, O₂ at 1.1 Å, Cr₂ at 1.8 Å", "on_the_relaxed_bare_face": "each element's outermost atom lies at a depth of 0.0 Å for O and 0.4 Å for Cr", "space_group_note": "The group is that without the spins. The cell was relaxed in a magnetic order of lower symmetry.", "note": "The lattice lengths are the unstrained crystal's, and the bare levels the strained film's.", "hse06_gap_eV": 4.54, "r2scan_rvv10_gap_without_spin_orbit_coupling_eV": 2.59, "spin_orbit_coupling_included": false, "bare_ionisation_energy_eV": 6.92, "bare_electron_affinity_eV": 2.37}, "fit": "3 cells of Cr₂O₃(01-12) on 2 of Si₃Ge(112), with [01-1-1] along [1-10], in 84.8 Å² and 254 atoms; the film is strained by +4.6% and +2.0% in the plane and −3.4% along its normal", "values": {"valence_offset_eV": -2.65, "conduction_offset_eV": 1.07, "work_of_separation_J_per_m2": 1.73, "shortest_distance_across_A": 1.73, "interface_dipole_eV": -0.97, "alignment": "straddling (type I), with the lower conduction edge in Si₃Ge and the higher valence edge in Si₃Ge"}, "standard_errors": {}, "definitions": {"valence_offset_eV": "The film's valence edge less the substrate's.", "conduction_offset_eV": "The film's conduction edge less the substrate's.", "work_of_separation_J_per_m2": "The energy to part the interface into two relaxed slabs, with the film still strained.", "shortest_distance_across_A": "The shortest distance between an atom of the substrate and one of the film.", "interface_dipole_eV": "How far joining raises the film's levels against the substrate's, from where a common vacuum level puts them."}, "search": ["the learned potential PET-MAD, with D3's dispersion, relaxed 32 placings, and has a work of separation of 2.12 J/m² for this one", "Si₃Ge ends, before relaxing and in one cell of its face, in Si₃Ge, Si₃Ge at 2.0 Å", "Cr₂O₃ ends, before relaxing and in one cell of its face, in O₂, Cr₂ at 0.4 Å, O₂ at 1.1 Å, Cr₂ at 1.8 Å", "Si₃Ge's indices are on its ordered cell's axes, and its (112) is the (110) face of its parent diamond structure", "the far face of Si₃Ge, away from the interface, is capped with hydrogen, which the count of atoms includes", "the potential has no spin, and was given Ga in place of Cr"], "other_endings": [], "bonding": "shortest distance across 1.73 Å (O–Si, the film's atom first); contacts within 1.17 times their covalent radii and 0.7 Å of both atoms' shortest: O–Si 3.5 per nm² at 1.73–1.74 Å, O–Ge 1.2 per nm² at 1.95 Å, Cr–Ge 1.2 per nm² at 2.44 Å, Cr–Si 4.7 per nm² at 2.48–2.69 Å", "magnetism": ["bulk Cr₂O₃ is antiferromagnetic, with 2.8 µB on Cr, which came lowest from 10 collinear starts in VASP's r²SCAN before it was relaxed, by 23 meV for each magnetic atom; longer and non-collinear orders weren't tried, and the real crystal's may differ", "in our DFT code's spheres, which differ from VASP's, its magnetic atoms nearest the interface have 2.4 to 2.6 µB on Cr, against 2.3 µB on Cr at the bare face; inside the slab they have 2.3 to 2.4 µB on Cr", "Cr₂O₃'s cells are counted as magnetic ones, and its slab's moments needn't cancel", "with spins started as in the bulk, the joined cell has 0.0 µB, and its parts 0.0"], "moments_of_the_structures_atoms_bohr_magnetons": [-0.0, -0.0, 0.0, -0.0, 0.0, -0.0, -0.0, 0.0, -0.0, -0.0, -0.0, -0.0, 0.0, -0.0, -0.0, -0.0, -0.0, -0.0, -0.0, -0.0, 0.0, -0.0, -0.0, -0.0, 0.0, -0.0, -0.0, -0.0, 0.0, -0.0, -0.0, -0.0, -0.0, -0.0, -0.0, -0.0, 0.0, -0.01, -0.0, -0.0, -0.0, -0.0, 0.01, 0.0, 0.0, -0.04, -0.06, 0.0, -0.0, 0.0, 0.0, 0.0, 0.0, -0.0, -0.0, -0.0, -0.0, 0.0, -0.0, -0.0, -0.0, -0.0, -0.0, -0.0, -0.0, -0.0, 0.0, -0.0, 0.0, -0.0, -0.0, -0.0, -0.0, 0.0, -0.0, -0.0, -0.0, -0.0, -0.0, 0.0, -0.0, -0.0, 0.0, -0.0, 0.0, -0.0, -0.0, -0.0, -0.01, -0.0, -0.0, -0.0, -0.01, -0.01, -0.01, -0.0, -0.05, 0.0, -0.0, -0.08, -0.0, -0.0, -0.0, -0.0, 0.0, 0.0, -2.33, -2.33, -0.01, -0.01, 2.28, 2.29, -0.01, -0.01, 0.02, 0.02, -2.29, -2.28, 0.0, 0.0, 2.3, 2.34, -0.02, -0.01, 0.02, 0.02, -2.29, -2.32, -0.01, 0.01, 2.29, 2.32, -0.02, -0.01, 0.03, 0.01, -2.35, -2.34, 0.0, 0.0, 2.35, 2.39, -0.01, -0.02, 0.01, 0.02, -2.29, -2.37, 0.01, -0.01, 2.57, 2.38, -0.02, -0.01, 0.0, 0.0, -2.33, -2.33, -0.01, -0.01, 2.28, 2.29, -0.01, -0.01, 0.02, 0.02, -2.3, -2.28, 0.0, 0.0, 2.3, 2.34, -0.02, -0.01, 0.02, 0.01, -2.29, -2.32, -0.01, 0.01, 2.29, 2.32, -0.02, -0.01, 0.03, 0.01, -2.34, -2.34, -0.0, -0.0, 2.35, 2.36, -0.01, -0.01, 0.01, 0.02, -2.35, -2.37, 0.01, -0.02, 2.36, 2.38, -0.02, 0.01, 0.0, 0.0, -2.33, -2.33, -0.01, -0.01, 2.28, 2.29, -0.01, -0.01, 0.02, 0.02, -2.29, -2.28, 0.0, 0.0, 2.3, 2.34, -0.02, -0.01, 0.02, 0.02, -2.29, -2.32, -0.01, 0.01, 2.29, 2.32, -0.02, -0.02, 0.02, 0.02, -2.34, -2.34, -0.0, -0.0, 2.38, 2.35, -0.02, -0.01, 0.0, 0.02, -2.37, -2.32, 0.01, 0.0, 2.39, 2.45, -0.0, -0.01], "structure": {"cell_A": [[5.47, 0.0, 0.0], [0.0, 15.509, 0.0], [0.0, 0.0, 53.76]], "symbols": "Si Ge Si Si Si Ge Si Si Si Ge Si Si Si Ge Si Si Si Ge Si Si Si Ge Si Si Si Ge Si Si Si Ge Si Si Si Ge Si Si Si Ge Si Si Si Ge Si Si Si Ge Si Si H H H H Si Ge Si Si Si Ge Si Si Si Ge Si Si Si Ge Si Si Si Ge Si Si Si Ge Si Si Si Ge Si Si Si Ge Si Si Si Ge Si Si Si Ge Si Si Si Ge Si Si Si Ge Si Si H H H H O O Cr Cr O O Cr Cr O O O O Cr Cr O O Cr Cr O O O O Cr Cr O O Cr Cr O O O O Cr Cr O O Cr Cr O O O O Cr Cr O O Cr Cr O O O O Cr Cr O O Cr Cr O O O O Cr Cr O O Cr Cr O O O O Cr Cr O O Cr Cr O O O O Cr Cr O O Cr Cr O O O O Cr Cr O O Cr Cr O O O O Cr Cr O O Cr Cr O O O O Cr Cr O O Cr Cr O O O O Cr Cr O O Cr Cr O O O O Cr Cr O O Cr Cr O O O O Cr Cr O O Cr Cr O O", "substrate_atoms": 104, "positions_from_the_learned_potential_A": [[1.41, 3.8, 7.77], [2.72, 5.78, 7.78], [2.72, 1.87, 7.8], [1.35, 7.72, 7.8], [4.11, 1.85, 9.69], [0.01, 3.82, 9.7], [5.47, 7.69, 9.72], [4.1, 5.77, 9.72], [1.37, 7.66, 11.62], [2.73, 1.87, 11.64], [2.74, 5.75, 11.64], [1.37, 3.84, 11.66], [4.1, 5.72, 13.56], [0.0, 7.68, 13.58], [0.0, 3.8, 13.58], [4.1, 1.89, 13.6], [1.37, 3.79, 15.5], [2.74, 5.75, 15.52], [2.74, 1.88, 15.52], [1.37, 7.71, 15.53], [4.1, 1.86, 17.43], [0.0, 3.82, 17.45], [0.0, 7.7, 17.45], [4.1, 5.78, 17.47], [1.37, 7.69, 19.37], [2.74, 1.89, 19.39], [2.74, 5.77, 19.39], [1.37, 3.85, 19.41], [4.1, 5.76, 21.31], [0.0, 7.72, 21.33], [0.0, 3.84, 21.33], [4.1, 1.92, 21.35], [1.37, 3.83, 23.25], [2.74, 5.79, 23.27], [2.74, 1.91, 23.27], [1.37, 7.75, 23.29], [4.07, 1.9, 25.22], [0.01, 3.84, 25.23], [5.46, 7.72, 25.19], [4.11, 5.79, 25.25], [1.42, 7.71, 27.04], [2.73, 1.94, 27.22], [2.71, 5.8, 27.14], [1.34, 3.91, 27.23], [4.04, 5.88, 29.07], [5.45, 15.37, 28.98], [5.42, 4.0, 29.12], [4.27, 1.9, 29.09], [0.53, 3.8, 6.56], [3.62, 5.8, 6.54], [3.58, 1.84, 6.57], [0.48, 7.72, 6.59], [1.41, 11.55, 7.77], [2.72, 13.53, 7.78], [2.72, 9.62, 7.8], [1.35, 15.47, 7.8], [4.11, 9.61, 9.69], [0.01, 11.57, 9.7], [5.47, 15.44, 9.72], [4.1, 13.53, 9.72], [1.37, 15.42, 11.62], [2.73, 9.63, 11.64], [2.74, 13.5, 11.64], [1.37, 11.59, 11.66], [4.1, 13.48, 13.56], [0.0, 15.44, 13.58], [0.0, 11.56, 13.58], [4.1, 9.64, 13.6], [1.37, 11.55, 15.5], [2.74, 13.51, 15.52], [2.74, 9.63, 15.52], [1.37, 15.46, 15.53], [4.1, 9.62, 17.43], [0.0, 11.58, 17.45], [5.47, 15.45, 17.45], [4.1, 13.54, 17.47], [1.37, 15.44, 19.37], [2.74, 9.65, 19.39], [2.74, 13.52, 19.39], [1.37, 11.61, 19.41], [4.1, 13.51, 21.31], [0.0, 15.47, 21.33], [0.0, 11.6, 21.33], [4.1, 9.68, 21.35], [1.37, 11.58, 23.25], [2.74, 13.54, 23.27], [2.74, 9.67, 23.27], [1.37, 15.5, 23.29], [4.12, 9.64, 25.15], [0.01, 11.59, 25.2], [5.46, 15.49, 25.21], [4.11, 13.56, 25.23], [1.4, 15.46, 27.11], [2.79, 9.62, 27.11], [2.67, 13.5, 27.09], [1.36, 11.55, 27.16], [4.0, 13.47, 28.98], [0.13, 7.66, 29.01], [5.36, 11.53, 29.03], [4.03, 9.48, 29.14], [0.53, 11.55, 6.56], [3.62, 13.56, 6.54], [3.58, 9.59, 6.57], [0.48, 15.48, 6.59], [0.94, 7.3, 47.21], [3.68, 6.2, 47.22], [1.85, 10.87, 46.78], [4.59, 7.8, 46.78], [0.45, 9.67, 46.27], [3.18, 9.0, 46.28], [1.61, 8.12, 45.51], [4.34, 10.54, 45.51], [2.34, 6.3, 45.04], [5.06, 7.2, 45.02], [4.17, 9.8, 43.75], [1.45, 8.85, 43.75], [4.9, 8.03, 43.33], [2.17, 10.64, 43.35], [3.4, 7.0, 42.62], [0.69, 6.42, 42.65], [4.65, 10.66, 42.0], [1.93, 8.09, 41.95], [5.44, 8.79, 41.57], [2.69, 9.82, 41.55], [1.8, 7.22, 40.2], [4.55, 6.19, 40.21], [2.59, 10.52, 39.77], [5.31, 7.92, 39.82], [1.08, 9.59, 39.11], [3.84, 9.01, 39.15], [2.32, 8.07, 38.5], [5.07, 10.68, 38.45], [3.12, 6.2, 38.06], [0.37, 7.23, 38.05], [4.95, 9.81, 36.7], [2.23, 8.78, 36.71], [0.27, 7.94, 36.26], [2.99, 10.5, 36.31], [4.24, 6.97, 35.5], [1.49, 6.38, 35.53], [5.46, 10.52, 34.94], [2.71, 7.95, 34.84], [0.76, 8.73, 34.51], [3.43, 9.79, 34.47], [2.53, 7.2, 33.02], [5.3, 6.11, 32.98], [2.82, 10.62, 32.9], [0.61, 7.86, 32.75], [1.69, 9.41, 32.0], [4.6, 8.81, 32.06], [3.01, 8.18, 31.06], [5.46, 10.43, 31.61], [3.58, 6.29, 30.64], [0.99, 7.16, 30.64], [0.94, 12.47, 47.21], [3.68, 11.37, 47.22], [1.85, 0.53, 46.78], [4.59, 12.96, 46.78], [0.45, 14.84, 46.27], [3.18, 14.17, 46.28], [1.61, 13.29, 45.51], [4.34, 0.2, 45.51], [2.34, 11.47, 45.04], [5.06, 12.37, 45.02], [4.17, 14.97, 43.75], [1.45, 14.02, 43.75], [4.9, 13.2, 43.33], [2.17, 0.3, 43.35], [3.4, 12.17, 42.62], [0.69, 11.59, 42.65], [4.65, 0.32, 42.0], [1.93, 13.26, 41.95], [5.44, 13.96, 41.57], [2.69, 14.99, 41.55], [1.8, 12.39, 40.2], [4.55, 11.36, 40.21], [2.59, 0.18, 39.77], [5.31, 13.09, 39.82], [1.08, 14.76, 39.11], [3.84, 14.18, 39.15], [2.32, 13.24, 38.5], [5.07, 0.34, 38.45], [3.12, 11.37, 38.06], [0.37, 12.4, 38.05], [4.95, 14.98, 36.7], [2.23, 13.95, 36.71], [0.27, 13.11, 36.26], [2.99, 0.16, 36.31], [4.26, 12.12, 35.54], [1.53, 11.58, 35.6], [0.02, 0.22, 34.99], [2.76, 13.13, 34.98], [0.8, 14.0, 34.6], [3.52, 14.86, 34.59], [2.48, 12.51, 33.14], [0.14, 11.34, 33.24], [3.5, 0.15, 32.91], [0.65, 13.13, 32.97], [2.16, 14.74, 31.96], [4.8, 14.07, 32.09], [3.37, 13.13, 31.26], [0.79, 0.27, 31.22], [3.72, 11.24, 31.4], [0.8, 11.59, 30.41], [0.94, 2.13, 47.21], [3.68, 1.03, 47.22], [1.85, 5.7, 46.78], [4.59, 2.63, 46.78], [0.45, 4.5, 46.27], [3.18, 3.83, 46.28], [1.61, 2.95, 45.51], [4.34, 5.37, 45.51], [2.34, 1.13, 45.04], [5.06, 2.03, 45.02], [4.17, 4.64, 43.75], [1.45, 3.68, 43.75], [4.9, 2.86, 43.33], [2.17, 5.47, 43.35], [3.4, 1.83, 42.62], [0.69, 1.26, 42.65], [4.65, 5.49, 42.0], [1.93, 2.92, 41.95], [5.44, 3.62, 41.57], [2.69, 4.65, 41.55], [1.8, 2.05, 40.2], [4.55, 1.02, 40.21], [2.59, 5.35, 39.77], [5.31, 2.75, 39.82], [1.08, 4.42, 39.11], [3.84, 3.84, 39.15], [2.32, 2.9, 38.5], [5.07, 5.51, 38.45], [3.12, 1.03, 38.06], [0.37, 2.06, 38.05], [4.95, 4.64, 36.7], [2.23, 3.61, 36.71], [0.27, 2.77, 36.26], [2.99, 5.33, 36.31], [4.26, 1.78, 35.57], [1.53, 1.24, 35.59], [5.44, 5.36, 34.88], [2.74, 2.8, 34.91], [0.73, 3.55, 34.46], [3.5, 4.6, 34.51], [2.85, 1.92, 33.23], [5.31, 0.84, 33.13], [3.4, 5.5, 32.75], [0.12, 2.71, 32.87], [1.94, 4.52, 32.07], [4.43, 3.9, 32.02], [2.76, 2.89, 31.62], [0.51, 5.27, 31.16], [3.52, 1.64, 30.52], [1.02, 2.15, 31.32]], "relaxed_positions_A": [[1.41, 3.8, 7.77], [2.72, 5.78, 7.78], [2.72, 1.87, 7.8], [1.35, 7.72, 7.8], [4.11, 1.85, 9.69], [0.01, 3.82, 9.7], [5.47, 7.69, 9.72], [4.1, 5.77, 9.72], [1.37, 7.66, 11.62], [2.73, 1.87, 11.64], [2.74, 5.75, 11.64], [1.37, 3.84, 11.66], [4.1, 5.72, 13.56], [0.0, 7.68, 13.58], [0.0, 3.8, 13.58], [4.1, 1.89, 13.6], [1.37, 3.79, 15.5], [2.74, 5.75, 15.52], [2.74, 1.88, 15.52], [1.37, 7.71, 15.53], [4.1, 1.86, 17.43], [0.0, 3.82, 17.45], [0.0, 7.7, 17.45], [4.1, 5.78, 17.47], [1.37, 7.69, 19.37], [2.74, 1.89, 19.39], [2.74, 5.77, 19.39], [1.37, 3.85, 19.41], [4.1, 5.76, 21.31], [0.0, 7.72, 21.33], [0.0, 3.84, 21.33], [4.1, 1.92, 21.35], [1.37, 3.83, 23.25], [2.74, 5.79, 23.27], [2.74, 1.91, 23.27], [1.37, 7.75, 23.29], [4.06, 1.91, 25.24], [0.01, 3.83, 25.21], [5.48, 7.73, 25.23], [4.12, 5.79, 25.26], [1.49, 7.76, 27.08], [2.71, 1.92, 27.27], [2.68, 5.77, 27.15], [1.29, 3.87, 27.22], [4.07, 5.8, 29.03], [5.59, 15.26, 28.88], [5.4, 3.87, 29.16], [4.28, 1.73, 29.11], [0.53, 3.8, 6.56], [3.62, 5.8, 6.54], [3.58, 1.84, 6.57], [0.48, 7.72, 6.59], [1.41, 11.55, 7.77], [2.72, 13.53, 7.78], [2.72, 9.62, 7.8], [1.35, 15.47, 7.8], [4.11, 9.61, 9.69], [0.01, 11.57, 9.7], [5.47, 15.44, 9.72], [4.1, 13.53, 9.72], [1.37, 15.42, 11.62], [2.73, 9.63, 11.64], [2.74, 13.5, 11.64], [1.37, 11.59, 11.66], [4.1, 13.48, 13.56], [0.0, 15.44, 13.58], [0.0, 11.56, 13.58], [4.1, 9.64, 13.6], [1.37, 11.55, 15.5], [2.74, 13.51, 15.52], [2.74, 9.63, 15.52], [1.37, 15.46, 15.53], [4.1, 9.62, 17.43], [0.0, 11.58, 17.45], [5.47, 15.45, 17.45], [4.1, 13.54, 17.47], [1.37, 15.44, 19.37], [2.74, 9.65, 19.39], [2.74, 13.52, 19.39], [1.37, 11.61, 19.41], [4.1, 13.51, 21.31], [0.0, 15.47, 21.33], [0.0, 11.6, 21.33], [4.1, 9.68, 21.35], [1.37, 11.58, 23.25], [2.74, 13.54, 23.27], [2.74, 9.67, 23.27], [1.37, 15.5, 23.29], [4.13, 9.65, 25.17], [0.04, 11.57, 25.23], [5.45, 15.51, 25.17], [4.17, 13.54, 25.16], [1.43, 15.44, 26.98], [2.88, 9.7, 27.19], [2.74, 13.52, 26.98], [1.43, 11.61, 27.2], [3.92, 13.57, 28.95], [0.1, 7.64, 28.97], [5.53, 11.87, 29.11], [4.13, 9.52, 29.25], [0.53, 11.55, 6.56], [3.62, 13.56, 6.54], [3.58, 9.59, 6.57], [0.48, 15.48, 6.59], [0.74, 7.33, 47.07], [3.48, 6.23, 47.07], [1.65, 10.9, 46.64], [4.39, 7.83, 46.64], [0.25, 9.7, 46.13], [2.98, 9.03, 46.14], [1.41, 8.15, 45.37], [4.14, 10.57, 45.37], [2.14, 6.33, 44.89], [4.86, 7.23, 44.88], [3.97, 9.84, 43.61], [1.25, 8.88, 43.61], [4.7, 8.06, 43.19], [1.97, 10.67, 43.2], [3.2, 7.03, 42.48], [0.49, 6.46, 42.51], [4.45, 10.69, 41.86], [1.73, 8.13, 41.81], [5.24, 8.82, 41.42], [2.49, 9.85, 41.41], [1.6, 7.26, 40.06], [4.35, 6.23, 40.07], [2.39, 10.55, 39.62], [5.11, 7.95, 39.67], [0.88, 9.62, 38.97], [3.64, 9.04, 39.01], [2.13, 8.11, 38.36], [4.88, 10.71, 38.31], [2.92, 6.24, 37.92], [0.17, 7.27, 37.91], [4.75, 9.84, 36.56], [2.03, 8.81, 36.57], [0.07, 7.97, 36.12], [2.79, 10.54, 36.17], [3.98, 6.96, 35.45], [1.24, 6.43, 35.47], [5.13, 10.57, 34.79], [2.4, 7.97, 34.77], [0.56, 8.78, 34.36], [3.27, 9.74, 34.43], [2.34, 7.16, 32.96], [5.09, 6.25, 32.98], [3.18, 10.59, 32.65], [0.53, 7.97, 32.57], [1.63, 9.55, 31.87], [4.37, 8.99, 32.02], [2.83, 8.1, 31.14], [5.41, 10.54, 31.3], [3.68, 6.19, 30.68], [0.97, 7.2, 30.66], [0.74, 12.5, 47.07], [3.48, 11.4, 47.07], [1.65, 0.56, 46.64], [4.39, 13.0, 46.64], [0.25, 14.87, 46.13], [2.98, 14.2, 46.14], [1.41, 13.32, 45.37], [4.14, 0.24, 45.37], [2.14, 11.5, 44.89], [4.86, 12.4, 44.88], [3.97, 15.01, 43.61], [1.25, 14.05, 43.61], [4.7, 13.23, 43.19], [1.97, 0.33, 43.2], [3.2, 12.2, 42.48], [0.49, 11.63, 42.51], [4.45, 0.35, 41.86], [1.73, 13.3, 41.81], [5.24, 13.99, 41.42], [2.49, 15.02, 41.41], [1.6, 12.42, 40.06], [4.35, 11.39, 40.07], [2.39, 0.21, 39.62], [5.11, 13.12, 39.67], [0.88, 14.79, 38.97], [3.64, 14.21, 39.01], [2.13, 13.28, 38.36], [4.88, 0.37, 38.31], [2.92, 11.4, 37.92], [0.17, 12.44, 37.91], [4.75, 15.01, 36.56], [2.03, 13.98, 36.57], [0.07, 13.14, 36.12], [2.79, 0.2, 36.17], [3.98, 12.13, 35.45], [1.24, 11.61, 35.48], [-0.34, 0.25, 34.79], [2.39, 13.15, 34.77], [0.56, 13.96, 34.34], [3.29, 14.93, 34.35], [2.29, 12.34, 33.01], [-0.38, 11.4, 33.04], [3.3, 0.21, 32.58], [0.52, 13.15, 32.55], [1.73, 14.7, 31.87], [4.43, 14.21, 31.89], [2.9, 13.14, 31.17], [0.24, 0.29, 31.26], [3.64, 11.4, 31.0], [0.87, 12.2, 30.62], [0.74, 2.16, 47.07], [3.48, 1.06, 47.07], [1.65, 5.73, 46.64], [4.39, 2.66, 46.64], [0.25, 4.53, 46.13], [2.98, 3.86, 46.14], [1.41, 2.99, 45.37], [4.14, 5.4, 45.37], [2.14, 1.16, 44.89], [4.86, 2.06, 44.88], [3.97, 4.67, 43.61], [1.25, 3.71, 43.61], [4.7, 2.89, 43.19], [1.97, 5.5, 43.2], [3.2, 1.86, 42.48], [0.49, 1.29, 42.51], [4.45, 5.52, 41.86], [1.73, 2.96, 41.81], [5.24, 3.65, 41.42], [2.49, 4.68, 41.41], [1.6, 2.09, 40.06], [4.35, 1.06, 40.07], [2.39, 5.38, 39.62], [5.11, 2.78, 39.67], [0.88, 4.45, 38.97], [3.64, 3.87, 39.01], [2.13, 2.94, 38.36], [4.88, 5.54, 38.31], [2.92, 1.07, 37.92], [0.17, 2.1, 37.91], [4.75, 4.67, 36.56], [2.03, 3.64, 36.57], [0.07, 2.8, 36.12], [2.79, 5.37, 36.17], [3.98, 1.79, 35.47], [1.25, 1.27, 35.47], [5.13, 5.42, 34.78], [2.42, 2.83, 34.81], [0.56, 3.64, 34.41], [3.29, 4.61, 34.37], [2.4, 1.99, 33.05], [5.08, 1.07, 33.04], [3.27, 5.43, 32.59], [0.52, 2.8, 32.63], [1.7, 4.39, 31.97], [4.42, 3.87, 31.95], [2.78, 2.83, 31.36], [0.16, 5.32, 31.23], [3.8, 1.28, 30.72], [1.08, 2.0, 30.95]], "largest_force_eV_per_A": 0.075}, "notes_on_the_results": {"warnings": ["Alone, the slab of Si₃Ge has states deep in its gap, as a face that isn't fully reconstructed does. Its bare levels, the dipole and the work may therefore be far from a real surface's, and so may the line-up where the crystals hardly bond."]}, "run_times": ["structure search with the learned potential PET-MAD and D3 (254 atoms): 601 s on 16 vCPUs (AMD EPYC).", "r²SCAN+rVV10 potentials and edges of a bulk crystal in our DFT code, 2 runs (4 to 10 atoms): 4 to 21 s each on 16 vCPUs (AMD EPYC).", "HSE06 band edges of a bulk crystal in our DFT code, 2 runs (4 to 10 atoms): 7 to 43 s each on 16 vCPUs (AMD EPYC, Intel Xeon).", "r²SCAN+rVV10 relaxation of a slab in our DFT code, 2 runs (254 atoms): 908 to 3,721 s each on 60 vCPUs (AMD EPYC).", "r²SCAN+rVV10 single point of a slab in our DFT code (254 atoms): 488 s on 60 vCPUs (AMD EPYC).", "r²SCAN+rVV10 relaxation of a slab in our DFT code, 2 runs (104 to 150 atoms): 251 to 1,201 s each on 16 vCPUs (AMD EPYC).", "r²SCAN+rVV10 single point of a slab in our DFT code, 2 runs (104 to 150 atoms): 98 to 228 s each on 16 vCPUs (AMD EPYC, Intel Xeon)."]}